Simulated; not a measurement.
{"series": "W clusters on W(110), with half a layer of O in threefold hollows (2×1)", "what_changes": "the number of atoms", "about": "These values are gathered from the members' own records, and the series may have further members that aren't given here. A pair of members is compared in the methods that have both. The methods disagree on it if two put it in opposite orders, each by more than any stated margin, and it's otherwise too close to tell if one is within that margin. Signs are counted likewise. A percentage is null where the mean size is within the margin. Agreement between methods doesn't show that they're right.", "quantities": [{"quantity": "energy per atom over the bulk metal, in eV", "methods_and_checks": ["Slab DFT in our DFT code, on the lowest flat and heaped clusters that a search with learned potentials and DFT found. Each semilocal method relaxed those, and any hybrid's or VASP's values are single points. A positive binding is a gain. One that breaks or much stretches a bond of the slab counts as reacted, and is used only where no other was found, or where most clusters react. A cluster is heaped if an atom sits on top of others, or stands over 1.2 Å above one and clearly further from the slab, so an upright one counts. Any other is called flat, and can be tilted, puckered or even three-dimensional. Either may be a saddle. This method missed our own marks against measurements. In r²SCAN+rVV10, dimers' binding on metals had a median error of 47% (0.09 eV; always guessing the measured median gives 34%), too strong in 6 of 14, with the right sign in 10 of 11 changes over 0.1 eV. Lone atoms' binding, nearly all on metals, had a median error of 26% (0.53 eV; always guessing the measured median gives 15%), too strong in 21 of 26, with the right sign in 48 of 62 changes over 0.1 eV. Whether the flat cluster of six is the lower gave the observed wetting in 50 of 59 pairs, and wrongly said 'wets' in 9 and 'does not wet' in 0, while guessing that metals alone are wetted gets 50. No nitride, silica or passivated face was among these. The search can miss a form's lowest cluster, and the slab, its mesh or a sheet's cell can be too small. A search of twice the effort from another seed, on 25 random pairs whose surface mostly stays intact, ended over 0.1 eV lower for 8 of 129 structures and as much higher for 1 (by at most 1.2 eV, or 11% of that one's binding against free atoms). It found 6 forms that the first hadn't, and missed 3. With a denser mesh (and a metal one layer thicker) or a wider sheet, the binding per atom of 12 clusters of four against free atoms moved by at most 0.09 eV (2%). Heaped less flat moved by at most 0.11 eV (10% of its mean size), but for one case whose new search missed the lowest heap, by 2.0 eV."], "members": [{"member": "2 atoms", "note": "The surface reacts, and a lower structure may well have been missed.", "r²SCAN+rVV10": 1.28, "RPBE": 0.99, "PBEsol": 1.25}, {"member": "3 atoms", "note": "The surface reacts, and a lower structure may well have been missed.", "r²SCAN+rVV10": 1.0, "RPBE": 0.63, "PBEsol": 0.99}], "agreement": {"margin": 0.04, "all methods": {"on_each_member's_sign": {"agree": 2, "disagree": 0}, "on_each_pair's_order": {"agree": 1, "disagree": 0}}, "RPBE against r²SCAN+rVV10": {"on_each_member's_sign": {"agree": 2, "disagree": 0}, "on_each_pair's_order": {"agree": 1, "disagree": 0}, "mean_difference": -0.33, "mean_absolute_difference_as_percent_of_the_mean_size": 28.9, "mean_absolute_difference_in_changes_between_members_as_percent_of_their_mean_size": 28.6}, "PBEsol against r²SCAN+rVV10": {"on_each_member's_sign": {"agree": 2, "disagree": 0}, "on_each_pair's_order": {"agree": 1, "disagree": 0}, "mean_difference": -0.02, "mean_absolute_difference_as_percent_of_the_mean_size": 1.8, "mean_absolute_difference_in_changes_between_members_as_percent_of_their_mean_size": 7.1}}}]}